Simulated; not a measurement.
{"formula": "AcGaOS2", "space_group": "Pbcm", "property": "Bader charges", "method": {"name": "r²SCAN, with Bader's analysis of the density", "program": "our DFT code", "known_error": "In our tests on over 100 crystals, our DFT code's and VASP's mean charges of an element differed by 0.01 e in the median, and by about 0.3 e at most, in perchlorates, where our DFT code's match a calculation with all the electrons."}, "notes": ["A Bader charge is not an oxidation state: in a salt it's usually smaller, and in an alloy it also counts how the atoms share the space.", "Our own script averages the atoms' charges, and gives any maximum of the density on a bond between two like atoms of a non-metal or metalloid to those atoms.", "The values leave out spin–orbit coupling.", "The remaining notes are on the crystal's structure and ground state.", "The gap in r²SCAN is typically 20 to 30% too narrow, by our tests."], "structure": {"cell": {"a": 5.895, "b": 11.885, "c": 5.659}, "sites": [["Ga", "4d", 0.0212, 0.1676, 0.25], ["Ac", "4d", 0.347, 0.8934, 0.25], ["O", "4c", 0.8849, 0.25, 0], ["S", "4d", 0.1563, 0.4987, 0.25], ["S", "4d", 0.3958, 0.1563, 0.25]], "relaxed_in": "r²SCAN", "starting_structure": "a guess, made by putting other elements into another crystal's structure, and relaxing or resizing it with learned potentials"}, "values": {"mean_charges_e": {"Ga": 1.59, "Ac": 2.17, "O": -1.38, "S": -1.19}, "mean_basin_volumes_Å3": {"Ga": 10.2, "Ac": 22.7, "O": 13.4, "S": 26.4}}, "ground_state": {"method": "r²SCAN", "program": "our DFT code", "energy_above_hull_meV_per_atom": 0, "magnetic_order": "none"}, "run_times": {"this_property": ["Our DFT code, r²SCAN single point with Bader charges (20 atoms, 100 k-points): 93 s on 4 vCPUs (Intel Xeon)."]}}